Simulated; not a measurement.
{"reaction": "TiI4 + CH3OH → Ti(CH3O)I3 + HI", "what": "Protolysis in the gas: the CH3O of CH3OH takes the place of I on Ti, and that leaves with its H.", "about": "One reaction of two uncharged molecules in the gas. The first is a precursor for atomic layer or chemical vapour deposition, a fragment of one or the product of its earlier exchanges, and the other a co-reactant, etchant, by-product or radical that it may meet. Such reactions run where doses overlap, and are only analogues of those on a surface. The reaction was listed by rule, so the same pair may react faster in another way, and its molecules may never have been made. Each is taken as a monomer, though some, such as BH3 and many of Al's, dimerise. Formulas show which atoms are joined, and no multiple bonds.", "method": {"program": "PySCF 2.15.1, in Gaussian basis sets with density fitting. Elements beyond Kr have scalar-relativistic core potentials, and lighter ones no relativity.", "search": "The learned potential OrbMol-v2 searched each molecule's shapes, conformers and spins. It sought the path from random guesses with the bonds half made, and by drawing the free molecules together, and followed each saddle down on both sides. Isomers of one complex are taken to interconvert freely.", "structures": "The lowest few forms of each molecule and the lowest path's saddles were relaxed in ωB97X-D3(BJ), in def2-TZVP with def2-SVP on C and H. So were that path's intermediates, and the reactants' complex and the deepest one where the potential binds them by over 34 kJ/mol, in one whole spin. That functional also gave the harmonic vibrations (by finite differences), the dipoles, the Mayer bond orders and the Hirshfeld charges, whose free atoms are spherical, spin-restricted Hartree–Fock ones.", "energies": "Single points on those structures in def2-TZVPD, with no counterpoise correction. ωB97M-V is the main method, and each molecule has the spin that is lowest in it. Open shells are unrestricted, and so is a singlet saddle, pair's complex or molecule with a partly filled d shell, where ωB97X-D3(BJ) finds that lower. Those states were tested for stability only in that functional, from which the others start. The d⁰ molecules of Cr, Ru and Os were tested too, unless a doubt says otherwise, but are taken as open shells only where all four functionals prefer that by 8 kJ/mol or more, since exact exchange favours it. Other singlet molecules are restricted and untested. r²SCAN has no exact exchange, and usually puts barriers too low. Spin–orbit coupling is left out, but for the levels of free O, OH and halogen atoms, which are from separate first-order PBE0 runs in our DFT code.", "CCSD(T)": "On restricted Hartree–Fock orbitals with a frozen core, in def2-TZVPP, plus MP2's change on going to def2-QZVPP. It isn't extrapolated to a complete basis. Transition metals' outer s and p shells, and the d shells of Ga to Br and In to I, are correlated in these valence bases with no counterpoise correction, which overbinds their saddles and complexes (by up to 26 kJ/mol, or 39%, in a few tests in MP2).", "thermal_terms": "Ideal gases at 1 bar, of rigid rotors with unscaled harmonic vibrations, each in one conformer. The entropy of modes under about 100 cm⁻¹ is damped by Grimme's formula. All the methods share these terms.", "rates": "Transition-state theory from the free reactants over each saddle, with Eckart's tunnelling. That is in series with their meeting, as hard spheres 5 Å across, and with the products' parting, by detailed balance with such a meeting (or for a single product, with its falling apart at kT/h). They're forward rates, in the limit of high pressure, with any complex in a steady state. An error of 10 kJ/mol changes one eightfold at 300 °C. The shared entropies' error can be tenfold too, and isn't in the spread."}, "known_errors": ["Against measurements on small molecules, ωB97M-V missed three of our five marks. Its reaction enthalpies are off by 7 kJ/mol on average (8%) in 27 cases with no transition metal, which passed, and by 20 (24%) in 14 with one, which missed. Its 16 rates of abstraction are off threefold on average, which passed. Its 12 other rates are off twentyfold, and their changes between like cases by 106%, which missed. The worst are its only two of transition metals: Ti(NMe2)4 with NH3 is ten million times too slow, for no known reason, and Fe(CO)4 with H2, which changes spin, 20,000 times too fast. Its 20 activation energies are off by 7 kJ/mol (42%), which missed. In that order CCSD(T), which lacks that Ti case, is off by 6%, 16%, elevenfold, eightfold and 21%. Four more cases have no calculated rate. Nearly all the rates are of silanes and germanes, and none is of Mo, W, Ru, Rh or Ir, nor of an exchange between centres, a silylation, an addition to an oxo or a transfer of O.", "In 47 random cases with a rate, most of them small, a separate search from other random starts gave one over ten times higher in 1 (2%), by 300,000 times, and over ten times lower in 2.", "DFT refines only the potential's lowest saddle for a stage, unless that fails. "], "molecules": {"TiI4": {"spin": "singlet", "reacting_bonds": ["Ti–I 2.49 Å, order 1.33"], "dipole_D": 0.0, "symmetry_number": 12}, "CH3OH": {"spin": "singlet", "reacting_bonds": ["H–O 0.96 Å, order 0.98"], "dipole_D": 1.78, "symmetry_number": 1}, "Ti(CH3O)I3": {"spin": "singlet", "reacting_bonds": ["Ti–O 1.71 Å, order 1.19"], "dipole_D": 3.59, "symmetry_number": 3}, "HI": {"spin": "singlet", "reacting_bonds": ["H–I 1.61 Å, order 0.99"], "dipole_D": 0.51, "symmetry_number": 1}}, "reaction_enthalpy_at_298_K_kJ_mol": {"ωB97M-V": -38.5, "PBE0-D3(BJ)": -22.8, "r²SCAN-D4": -29.1, "CCSD(T)": -20.4, "range": "18.1 kJ/mol, 65% of their mean size", "signs": "agree"}, "of_which_zero_point_kJ_mol": -12.7, "reaction_entropy_at_298_K_J_mol_K": 10.5, "ωB97M-V_reaction_free_energy_at_1_bar_kJ_mol": {"100 °C": -42.1, "200 °C": -42.9, "300 °C": -43.7, "400 °C": -44.6}, "paths": [{"whole_spin": "singlet", "tries": 192, "path": "The lowest found. A lower one may exist.", "stages": [{"saddle_between": "the reactants' complex and the products' complex, by descents in DFT", "imaginary_mode_cm-1": "930i", "enthalpy_over_the_free_reactants_at_298_K_kJ_mol": {"ωB97M-V": 21.9, "PBE0-D3(BJ)": 17.3, "r²SCAN-D4": 13.7, "CCSD(T)": 26.3, "range": "12.6 kJ/mol, 64% of their mean size", "signs": "agree"}, "of_which_zero_point_kJ_mol": -13.8, "entropy_at_298_K_J_mol_K": -136.3, "parting": ["Ti–I 3.11 Å, order 0.44", "H–O 1.35 Å, order 0.24"], "forming": ["Ti–O 1.85 Å, order 0.78", "H–I 1.77 Å, order 0.68"], "charge_on_the_first_reactants_atoms_e": -0.07, "structure_Å": "Ti 0.00 0.00 0.00; I -1.61 1.80 0.72; I -1.76 -2.02 1.57; I 1.84 -0.46 1.65; I 1.30 1.25 -1.77; C -0.49 -1.90 -2.43; H 0.08 -1.20 -3.07; H 0.02 -2.87 -2.39; H -1.51 -2.03 -2.83; O -0.58 -1.36 -1.12; H -1.26 -1.98 -0.13"}], "lowest_complexes_found": [{"what": "the reactants' complex", "enthalpy_over_the_free_reactants_at_298_K_kJ_mol": {"ωB97M-V": -45.0, "PBE0-D3(BJ)": -40.9, "r²SCAN-D4": -36.9, "range": "8.1 kJ/mol, 20% of their mean size", "signs": "agree"}, "entropy_at_298_K_J_mol_K": -138.5, "parting": ["Ti–I 2.58 Å, order 1.12", "H–O 0.97 Å, order 0.92"], "forming": ["Ti–O 2.20 Å, order 0.33", "H–I 2.70 Å, order 0.04"], "charge_on_the_first_reactants_atoms_e": -0.19}]}], "rates": {"°C": [100, 200, 300, 400], "log10_rate_constant_cm3_per_molecule_and_s": {"ωB97M-V": [-16.5, -15.8, -15.3, -14.9], "PBE0-D3(BJ)": [-15.8, -15.3, -14.9, -14.6], "r²SCAN-D4": [-15.3, -14.9, -14.6, -14.3], "CCSD(T)": [-17.1, -16.3, -15.7, -15.3], "range": [1.8, 1.4, 1.1, 1.0]}, "ωB97M-V_log10_chance_per_collision": [-7.1, -6.4, -6.0, -5.7], "ωB97M-V_limited_at_300_°C_by": "a saddle", "ωB97M-V_tunnelling_factor_at_the_highest_saddle": [1.8, 1.4, 1.3, 1.2]}, "notes_on_the_results": {"doubts": ["TiI4 didn't converge in PW6B95-D3(BJ)."]}, "run_times": ["search over shapes, conformers and spins, with the learned potential OrbMol-v2, 4 runs (2 to 9 atoms): 7 to 27 s each on 4 vCPUs (AMD EPYC, Intel Xeon).", "ωB97X-D3(BJ) relaxations and vibrations, and single points in four functionals, in PySCF, 2 runs (5 to 9 atoms): 904 to 1,523 s each on 8 vCPUs (Intel Xeon).", "ωB97X-D3(BJ) relaxations and vibrations, and single points in four functionals, in PySCF, 2 runs (2 to 6 atoms): 11 to 31 s each on 4 vCPUs (AMD EPYC).", "search for a reaction's path, with the learned potential OrbMol-v2, 2 runs (11 atoms): 185 to 214 s each on 16 vCPUs (AMD EPYC, Intel Xeon).", "ωB97X-D3(BJ) saddle search and vibrations, and single points in four functionals, in PySCF (11 atoms): 2,902 s on 16 vCPUs (AMD EPYC).", "ωB97X-D3(BJ) relaxation of a complex, its vibrations, and single points in four functionals, in PySCF (11 atoms): 1,209 s on 16 vCPUs (Intel Xeon).", "CCSD(T) in a triple-zeta basis, and MP2 in that and a quadruple-zeta one, in PySCF (11 atoms): 5,771 s on 32 vCPUs (Intel Xeon).", "CCSD(T) in a triple-zeta basis, and MP2 in that and a quadruple-zeta one, in PySCF, 2 runs (5 to 9 atoms): 2,501 to 3,656 s each on 16 vCPUs (AMD EPYC).", "CCSD(T) in a triple-zeta basis, and MP2 in that and a quadruple-zeta one, in PySCF, 2 runs (2 to 6 atoms): 5 to 21 s each on 4 vCPUs (AMD EPYC)."]}